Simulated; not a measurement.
{"material": "Pnnm FeSe₂(101) on Pnma YCuS₂(100)", "family": "junctions of semiconductors and insulators", "design": {"substrate": "YCuS2", "film": "FeSe2", "fit": 1}, "method": "One abrupt interface between two stoichiometric slabs in vacuum, at 0 K, with the film strained to the substrate. Indices are on the axes of each space group's standard setting. Each crystal was relaxed beforehand in r²SCAN+rVV10 in VASP. The learned potential PET-MAD ranked its faces and endings, and with D3 chose the arrangement, and but for magnetic metals and some other magnets set the film's thinning and inner displacements and each slab's far face, which DFT holds as they are. r²SCAN+rVV10 in our DFT code (PAW, 480 eV, dipole correction) relaxed up to 6 Å on each side of the interface, and the same atoms of each slab alone, for up to three pairs of endings. The values are those of the pair with the highest work of separation less the cost of its two cuts, which is the potential's less what the bare slabs gain in DFT. Band edges are those of the unstrained bulk crystals in HSE06, plus any spin–orbit shift, lined up by the atoms' potentials in each slab's middle, and followed to the interface along any field there. The spin–orbit shifts of YCuS₂ and FeSe₂ are from r²SCAN in VASP.", "check_against_measurements": {"summary": "The valence offsets were compared with published measurements on 103 pairs, whatever face was measured, and the conduction offsets on 40, many of them derived from measured gaps. They were 0.91 and 0.93 eV off (root mean square). Half of the valence offsets were within 0.38 eV, but 19 missed by over 1 eV, and the worst by 3.9 eV. Sorted afterwards, those with a face that is said to be made neutral by a partly filled plane, or with a warning of a field, did no better than predicting no change, and those with a gap of over 6 eV were about 1.2 eV off. The work and the dipole are unchecked. About a fifth of the library was added after this comparison: most of its magnets, ordered alloys and semimetals, every crystal of over 24 atoms, and those with Pr, Nd or a noble gas.", "properties": {"valence offset": {"bar": "missed, with a mean error in a change of 0.92 eV, against a bar of 0.35 and 1.76 for predicting no change", "least_change_taken_as_resolved": "0.95 eV"}, "conduction offset": {"bar": "missed, with a mean error in a change of 0.70 eV, against a bar of 0.35 and 1.42 for predicting no change", "least_change_taken_as_resolved": "0.95 eV"}}}, "warnings": ["Nothing tests how far the two crystals would react in time, or whether this interface could be grown. Other faces, endings or oxygen contents can give very different values."], "caution": "Some of these results are doubtful; see the notes after them.", "substrate": {"formula": "YCuS2", "space_group": "Pnma", "lattice_lengths_A": [13.398, 3.93, 6.229], "face": "(100)", "cells_in_the_ending": 1, "outer_planes_before_relaxing": "S, Y at 0.9 Å, CuS at 2.2 Å", "on_the_relaxed_bare_face": "each element's outermost atom lies at a depth of 0.0 Å for S, 1.0 Å for Y and 2.1 Å for Cu", "hse06_gap_eV": 2.65, "r2scan_rvv10_gap_without_spin_orbit_coupling_eV": 1.89, "spin_orbit_coupling_included": true, "bare_ionisation_energy_eV": 6.23, "bare_electron_affinity_eV": 3.58}, "film": {"formula": "FeSe2", "space_group": "Pnnm", "lattice_lengths_A": [4.77, 5.745, 3.572], "face": "(101)", "cells_in_the_ending": 1, "outer_planes_before_relaxing": "Se₂, Fe₂ at 0.6 Å, Se₂ at 1.2 Å, Se₂ at 2.9 Å", "on_the_relaxed_bare_face": "each element's outermost atom lies at a depth of 0.0 Å for Se and 0.7 Å for Fe", "note": "The lattice lengths are the unstrained crystal's, and the bare levels the strained film's.", "hse06_gap_eV": 1.55, "r2scan_rvv10_gap_without_spin_orbit_coupling_eV": 0.79, "spin_orbit_coupling_included": true, "bare_ionisation_energy_eV": 5.52, "bare_electron_affinity_eV": 3.96}, "fit": "2 cells of FeSe₂(101) on 3 of YCuS₂(100), with [10-1] along [001], in 73.4 Å² and 168 atoms; the film is strained by +4.5% and +2.6% in the plane and −1.3% along its normal", "values": {"valence_offset_eV": 0.36, "conduction_offset_eV": -0.73, "work_of_separation_J_per_m2": 0.38, "shortest_distance_across_A": 2.35, "interface_dipole_eV": -0.34, "alignment": "straddling (type I), with the lower conduction edge in FeSe₂ and the higher valence edge in FeSe₂"}, "standard_errors": {}, "definitions": {"valence_offset_eV": "The film's valence edge less the substrate's.", "conduction_offset_eV": "The film's conduction edge less the substrate's.", "work_of_separation_J_per_m2": "The energy to part the interface into two relaxed slabs, with the film still strained.", "shortest_distance_across_A": "The shortest distance between an atom of the substrate and one of the film.", "interface_dipole_eV": "How far joining raises the film's levels against the substrate's, from where a common vacuum level puts them."}, "search": ["the learned potential PET-MAD, with D3's dispersion, relaxed 32 placings, and has a work of separation of 0.50 J/m² for this one", "YCuS₂ ends, before relaxing and in one cell of its face, in S, Y at 0.9 Å, CuS at 2.2 Å", "FeSe₂ ends, before relaxing and in one cell of its face, in Se₂, Fe₂ at 0.6 Å, Se₂ at 1.2 Å, Se₂ at 2.9 Å"], "other_endings": [], "bonding": "shortest distance across 2.35 Å (Se–S, the film's atom first); contacts within 1.17 times their covalent radii and 0.7 Å of both atoms' shortest: Se–S 1.4 per nm² at 2.35 Å, Fe–S 2.7 per nm² at 2.39–2.45 Å, Se–Y 6.8 per nm² at 2.89–3.28 Å, Fe–Y 1.4 per nm² at 3.50 Å", "structure": {"cell_A": [[0.0, 6.229, 0.0], [-11.79, 0.0, 0.0], [0.0, 0.0, 56.0]], "symbols": "S Y Cu S S Cu Y S S Y Cu S S Cu Y S S Y Cu S S Cu Y S S Y Cu S S Cu Y S S Y Cu S S Cu Y S S Y Cu S S Cu Y S S Y Cu S S Cu Y S S Y Cu S S Cu Y S S Y Cu S S Cu Y S Se Se Fe Fe Se Se Se Se Fe Fe Se Se Se Se Fe Fe Se Se Se Se Fe Fe Se Se Se Se Fe Fe Se Se Se Se Fe Fe Se Se Se Se Fe Fe Se Se Se Se Fe Fe Se Se Se Se Fe Fe Se Se Se Se Fe Fe Se Se Se Se Fe Fe Se Se Se Se Fe Fe Se Se Se Se Fe Fe Se Se Se Se Fe Fe Se Se Se Se Fe Fe Se Se Se Se Fe Fe Se Se", "substrate_atoms": 72, "positions_from_the_learned_potential_A": [[-4.91, 4.71, 7.37], [-6.87, 6.04, 8.43], [-4.9, 3.86, 9.48], [-4.91, 1.51, 9.58], [-6.88, 4.64, 10.69], [-6.88, 2.31, 10.7], [-4.91, 6.21, 11.91], [-6.88, 1.49, 12.84], [-4.91, 4.61, 14.08], [-6.88, 3.09, 15.02], [-4.91, 5.46, 16.19], [-4.91, 1.57, 16.3], [-6.88, 4.66, 17.32], [-6.88, 0.77, 17.43], [-4.91, 3.14, 18.6], [-6.88, 1.62, 19.54], [-4.91, 4.74, 20.77], [-6.85, 0.05, 21.73], [-4.95, 3.9, 22.87], [-4.91, 1.56, 22.86], [-6.91, 4.75, 24.04], [-6.82, 2.44, 23.96], [-5.0, 5.54, 25.83], [-6.36, 1.52, 26.02], [-0.98, 4.71, 7.37], [-2.94, 6.04, 8.43], [-0.97, 3.86, 9.48], [-0.98, 1.51, 9.58], [-2.95, 4.64, 10.69], [-2.95, 2.31, 10.7], [-0.98, 6.21, 11.91], [-2.95, 1.49, 12.84], [-0.98, 4.61, 14.08], [-2.95, 3.09, 15.02], [-0.98, 5.46, 16.19], [-0.98, 1.57, 16.3], [-2.95, 4.66, 17.32], [-2.95, 0.77, 17.43], [-0.98, 3.14, 18.6], [-2.95, 1.62, 19.54], [-0.98, 4.74, 20.77], [-2.98, 0.03, 21.7], [-0.93, 3.88, 22.87], [-0.98, 1.53, 22.89], [-3.02, 4.66, 24.02], [-2.95, 2.37, 23.84], [-0.98, 6.1, 25.14], [-3.12, 1.35, 25.84], [-8.84, 4.71, 7.37], [-10.8, 6.04, 8.43], [-8.83, 3.86, 9.48], [-8.84, 1.51, 9.58], [-10.81, 4.64, 10.69], [-10.81, 2.31, 10.7], [-8.84, 6.21, 11.91], [-10.81, 1.49, 12.84], [-8.84, 4.61, 14.08], [-10.81, 3.09, 15.02], [-8.84, 5.46, 16.19], [-8.84, 1.57, 16.3], [-10.81, 4.66, 17.32], [-10.81, 0.77, 17.43], [-8.84, 3.14, 18.6], [-10.81, 1.62, 19.54], [-8.84, 4.74, 20.77], [-10.79, 0.02, 21.71], [-8.87, 3.86, 22.88], [-8.85, 1.53, 23.12], [-10.73, 4.7, 24.06], [-10.92, 2.38, 24.1], [-8.74, 0.28, 25.53], [-11.07, 1.49, 26.2], [-5.46, 0.06, 48.63], [-4.09, 3.17, 48.62], [-3.4, 0.97, 47.95], [-6.15, 4.09, 47.95], [-7.03, 1.78, 47.61], [-8.41, 4.9, 47.61], [-5.47, 4.16, 45.83], [-4.08, 1.05, 45.82], [-3.3, 5.05, 45.31], [-6.25, 1.93, 45.31], [-7.02, 5.92, 44.72], [-8.42, 2.8, 44.72], [-5.48, 1.96, 43.07], [-4.06, 5.07, 43.06], [-3.3, 2.82, 42.48], [-6.25, 5.94, 42.49], [-7.01, 3.68, 41.91], [-8.43, 0.57, 41.91], [-5.48, 5.95, 40.25], [-4.06, 2.84, 40.24], [-3.3, 0.59, 39.66], [-6.25, 3.7, 39.67], [-7.01, 1.45, 39.09], [-8.43, 4.56, 39.09], [-5.48, 3.71, 37.43], [-4.06, 0.6, 37.42], [-3.3, 4.58, 36.84], [-6.25, 1.46, 36.85], [-7.01, 5.44, 36.26], [-8.43, 2.33, 36.26], [-5.48, 1.47, 34.6], [-4.06, 4.59, 34.6], [-3.3, 2.34, 34.02], [-6.25, 5.45, 34.03], [-7.01, 3.2, 33.44], [-8.43, 0.09, 33.44], [-5.48, 5.47, 31.78], [-4.07, 2.35, 31.79], [-3.31, 0.1, 31.18], [-6.23, 3.22, 31.18], [-7.0, 0.96, 30.63], [-8.42, 4.1, 30.68], [-5.41, 3.21, 28.94], [-4.15, 0.1, 28.89], [-3.26, 4.1, 28.51], [-6.32, 1.04, 28.37], [-7.16, 5.03, 27.74], [-8.48, 1.95, 27.97], [-11.36, 0.06, 48.63], [-9.99, 3.17, 48.62], [-9.3, 0.97, 47.95], [-0.25, 4.09, 47.95], [-1.14, 1.78, 47.61], [-2.52, 4.9, 47.61], [-11.36, 4.16, 45.83], [-9.97, 1.05, 45.82], [-9.19, 5.05, 45.31], [-0.35, 1.93, 45.31], [-1.13, 5.92, 44.72], [-2.52, 2.8, 44.72], [-11.38, 1.96, 43.07], [-9.96, 5.07, 43.06], [-9.2, 2.82, 42.48], [-0.35, 5.94, 42.49], [-1.11, 3.68, 41.91], [-2.54, 0.57, 41.91], [-11.38, 5.95, 40.25], [-9.96, 2.84, 40.24], [-9.2, 0.59, 39.66], [-0.35, 3.7, 39.67], [-1.11, 1.45, 39.09], [-2.54, 4.56, 39.09], [-11.38, 3.71, 37.43], [-9.96, 0.6, 37.42], [-9.2, 4.58, 36.84], [-0.35, 1.46, 36.85], [-1.11, 5.44, 36.26], [-2.54, 2.33, 36.26], [-11.38, 1.47, 34.6], [-9.96, 4.59, 34.6], [-9.2, 2.34, 34.02], [-0.35, 5.45, 34.03], [-1.11, 3.2, 33.44], [-2.54, 0.09, 33.44], [-11.37, 5.47, 31.79], [-9.96, 2.36, 31.8], [-9.2, 0.09, 31.22], [-0.35, 3.25, 31.2], [-1.11, 1.0, 30.61], [-2.53, 4.1, 30.68], [-11.34, 3.31, 28.98], [-10.0, 0.17, 28.99], [-9.17, 4.13, 28.55], [-0.36, 1.1, 28.37], [-1.19, 5.03, 27.81], [-2.45, 2.0, 27.95]], "relaxed_positions_A": [[-4.91, 4.71, 7.37], [-6.87, 6.04, 8.43], [-4.9, 3.86, 9.48], [-4.91, 1.51, 9.58], [-6.88, 4.64, 10.69], [-6.88, 2.31, 10.7], [-4.91, 6.21, 11.91], [-6.88, 1.49, 12.84], [-4.91, 4.61, 14.08], [-6.88, 3.09, 15.02], [-4.91, 5.46, 16.19], [-4.91, 1.57, 16.3], [-6.88, 4.66, 17.32], [-6.88, 0.77, 17.43], [-4.91, 3.14, 18.6], [-6.88, 1.62, 19.54], [-4.91, 4.74, 20.77], [-6.86, 0.05, 21.74], [-4.94, 3.89, 22.86], [-4.92, 1.56, 22.88], [-6.9, 4.77, 24.05], [-6.81, 2.46, 23.94], [-5.0, 5.54, 25.86], [-6.3, 1.56, 26.03], [-0.98, 4.71, 7.37], [-2.94, 6.04, 8.43], [-0.97, 3.86, 9.48], [-0.98, 1.51, 9.58], [-2.95, 4.64, 10.69], [-2.95, 2.31, 10.7], [-0.98, 6.21, 11.91], [-2.95, 1.49, 12.84], [-0.98, 4.61, 14.08], [-2.95, 3.09, 15.02], [-0.98, 5.46, 16.19], [-0.98, 1.57, 16.3], [-2.95, 4.66, 17.32], [-2.95, 0.77, 17.43], [-0.98, 3.14, 18.6], [-2.95, 1.62, 19.54], [-0.98, 4.74, 20.77], [-2.99, 0.03, 21.7], [-0.9, 3.84, 22.86], [-0.96, 1.53, 22.89], [-3.02, 4.64, 24.02], [-2.94, 2.35, 23.82], [-0.97, 6.06, 25.12], [-3.08, 1.31, 25.81], [-8.84, 4.71, 7.37], [-10.8, 6.04, 8.43], [-8.83, 3.86, 9.48], [-8.84, 1.51, 9.58], [-10.81, 4.64, 10.69], [-10.81, 2.31, 10.7], [-8.84, 6.21, 11.91], [-10.81, 1.49, 12.84], [-8.84, 4.61, 14.08], [-10.81, 3.09, 15.02], [-8.84, 5.46, 16.19], [-8.84, 1.57, 16.3], [-10.81, 4.66, 17.32], [-10.81, 0.77, 17.43], [-8.84, 3.14, 18.6], [-10.81, 1.62, 19.54], [-8.84, 4.74, 20.77], [-10.78, 0.01, 21.71], [-8.84, 3.88, 22.88], [-8.85, 1.56, 23.12], [-10.7, 4.69, 24.08], [-10.92, 2.38, 24.13], [-8.71, 0.33, 25.55], [-11.11, 1.47, 26.23], [-5.47, 0.06, 48.66], [-4.11, 3.17, 48.65], [-3.42, 0.97, 47.98], [-6.16, 4.09, 47.98], [-7.04, 1.78, 47.64], [-8.43, 4.9, 47.64], [-5.48, 4.16, 45.86], [-4.09, 1.05, 45.85], [-3.31, 5.05, 45.34], [-6.26, 1.94, 45.34], [-7.03, 5.92, 44.75], [-8.43, 2.81, 44.75], [-5.5, 1.96, 43.1], [-4.07, 5.08, 43.09], [-3.31, 2.82, 42.51], [-6.26, 5.94, 42.52], [-7.02, 3.69, 41.94], [-8.44, 0.57, 41.94], [-5.5, 5.95, 40.28], [-4.07, 2.84, 40.27], [-3.31, 0.59, 39.69], [-6.26, 3.7, 39.7], [-7.02, 1.45, 39.12], [-8.44, 4.57, 39.11], [-5.5, 3.71, 37.46], [-4.07, 0.6, 37.45], [-3.31, 4.58, 36.87], [-6.26, 1.46, 36.88], [-7.02, 5.44, 36.29], [-8.44, 2.33, 36.29], [-5.5, 1.48, 34.63], [-4.07, 4.59, 34.63], [-3.31, 2.34, 34.05], [-6.26, 5.45, 34.05], [-7.02, 3.2, 33.47], [-8.44, 0.09, 33.47], [-5.5, 5.48, 31.81], [-4.08, 2.36, 31.83], [-3.32, 0.11, 31.23], [-6.25, 3.24, 31.22], [-7.02, 0.98, 30.63], [-8.42, 4.13, 30.68], [-5.39, 3.21, 28.96], [-4.16, 0.11, 28.92], [-3.27, 4.12, 28.55], [-6.36, 1.08, 28.37], [-7.27, 5.13, 27.67], [-8.48, 2.02, 27.98], [-11.37, 0.06, 48.66], [-10.0, 3.17, 48.65], [-9.31, 0.97, 47.98], [-0.26, 4.09, 47.98], [-1.15, 1.78, 47.64], [-2.53, 4.9, 47.64], [-11.38, 4.16, 45.86], [-9.98, 1.05, 45.85], [-9.2, 5.05, 45.34], [-0.37, 1.94, 45.34], [-1.14, 5.92, 44.75], [-2.54, 2.81, 44.75], [-11.39, 1.96, 43.1], [-9.97, 5.08, 43.09], [-9.21, 2.82, 42.51], [-0.36, 5.94, 42.52], [-1.13, 3.69, 41.94], [-2.55, 0.57, 41.94], [-11.39, 5.95, 40.28], [-9.97, 2.84, 40.27], [-9.21, 0.59, 39.69], [-0.36, 3.7, 39.7], [-1.13, 1.45, 39.12], [-2.55, 4.57, 39.11], [-11.39, 3.71, 37.46], [-9.97, 0.6, 37.45], [-9.21, 4.58, 36.87], [-0.36, 1.46, 36.88], [-1.13, 5.44, 36.29], [-2.55, 2.33, 36.29], [-11.39, 1.48, 34.63], [-9.97, 4.59, 34.63], [-9.21, 2.34, 34.05], [-0.36, 5.45, 34.05], [-1.13, 3.2, 33.47], [-2.55, 0.09, 33.47], [-11.39, 5.48, 31.82], [-9.97, 2.37, 31.83], [-9.21, 0.11, 31.24], [-0.36, 3.26, 31.24], [-1.14, 1.01, 30.64], [-2.53, 4.11, 30.7], [-11.37, 3.33, 29.02], [-10.02, 0.21, 29.02], [-9.21, 4.15, 28.58], [-0.4, 1.12, 28.41], [-1.22, 5.06, 27.81], [-2.48, 2.01, 27.98]], "largest_force_eV_per_A": 0.053}, "notes_on_the_results": {"warnings": ["The joined cell has next to no gap in r²SCAN, so the offsets depend on how the states there are filled.", "The comparison with measurements had no search of the whole zone, and took every spin–orbit shift from r²SCAN, so it doesn't test how the edges of FeSe₂ are found here."]}, "run_times": ["structure search with the learned potential PET-MAD and D3 (168 atoms): 410 s on 16 vCPUs (AMD EPYC).", "r²SCAN+rVV10 potentials and edges of a bulk crystal in our DFT code, 2 runs (6 to 16 atoms): 5 to 6 s each on 16 vCPUs (AMD EPYC).", "HSE06 band edges of a bulk crystal in our DFT code, 2 runs (6 to 16 atoms): 10 to 12 s each on 16 vCPUs (AMD EPYC).", "r²SCAN+rVV10 relaxation of a slab in our DFT code, 3 runs (72 to 168 atoms): 58 to 912 s each on 16 vCPUs (AMD EPYC, Intel Xeon).", "r²SCAN+rVV10 single point of a slab in our DFT code, 3 runs (72 to 168 atoms): 28 to 215 s each on 16 vCPUs (AMD EPYC, Intel Xeon).", "HSE06 band edges of YCuS₂, at listed points and over the zone, in our DFT code (16 atoms): 17 s on 16 vCPUs (AMD EPYC).", "HSE06 band edges of FeSe₂, at listed points and over the zone, in our DFT code (6 atoms): 11 s on 16 vCPUs (AMD EPYC)."]}